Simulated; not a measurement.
{"property": "how strain changes a point defect's energies", "host": "hexagonal La2O3", "formula": "La2O3", "defect": "Ge on a site of La paired with Hf on a site of La", "symbol": "Ge_La–Hf_La", "method": "Plane-wave PAW DFT, in a supercell of 120 sites with one k-point away from Γ, Gaussian smearing of 0.01 eV and no symmetry, at 0 K and without vibrations, dispersion or spin–orbit coupling. Each charge starts from its own lowest site, structure and spin, which a search of many sites, rebonded shapes and random moves had found in r²SCAN and HSE06, without strain and with an older build. HSE06 relaxed the atoms to 0.005 eV/Å without strain, and to 0.01 at each strain of the series. DD-r²SCAN and r²SCAN each moved the atoms again, without strain. Each method has its own lattice and elastic constants, and its cutoff's middle is 510 eV in HSE06, 570 eV in DD-r²SCAN and 570 eV in r²SCAN. DD-r²SCAN is a dielectric-dependent global hybrid on r²SCAN, whose 22.5% of exact exchange is the inverse of r²SCAN's optical permittivity. Each relaxed cell was searched for lower electronic states. A strained one starts from the unstrained structure and magnetic order, so another form may come lower under strain. Dipoles come from the stress less the perfect supercell's, averaged over the defect's own symmetry. Charged formation energies have Kumagai and Oba's correction, with r²SCAN's static permittivity and its slope in the strain. Their dipoles take the band edge's own slope, in place of the program's estimated offset.", "known_error": "Against measurements, and as a share of their mean size, HSE06 missed the volumes of 12 dopants in Si, Ge, GaAs and diamond by 20% on average, the pressure shifts of 16 levels in Si, Ge, GaAs and InP by 19%, and the traceless dipoles of 6 defects in Si and diamond by 26%, with every clear sign right. Most of those levels' shifts are largely the band's own. No other host was checked, and so no oxide or nitride.", "definitions": "Strain and stress are positive in tension. The conventional cell's a lies along x and its b in the plane of x and y, and tensors are listed as xx, yy, zz, yz, xz and xy. The elastic dipole is minus the formation energy's slope in the strain, with the atoms' chemical potentials fixed. The relaxation volume is that energy's slope in the pressure, where 1 Å³ is 6.24 meV/GPa. It's the crystal's change of volume at a fixed number of sites. An atom's listed neighbours are only its nearest, and may leave out bonds that are over about a tenth longer. A charged defect's values depend on where its electrons go, and have the Fermi level tied to the valence band's top unless they name the conduction band. Where a strain splits either edge, dipoles and slopes take its mean, while the series takes the highest valence state and the lowest conduction one. In this host two valleys of the valence band's top are nearly level, so its slope is a blend of theirs. Under biaxial strain the crystal is a film on the named plane with a free face, and under uniaxial stress a bar along the named direction with free sides, both by linear elasticity. Slopes are for the printed orientation under each equivalent plane or direction. The series takes at each sign the one that lowers the energy most, as if the defect could turn. The values hold only for the printed form and its copies under the host's symmetry. Any form on an unlike site or along an unlike bond wasn't strained, though it can lie close in energy and have slopes of the other sign.", "notes": ["By the search it can also take the charge -2 and 0, at which it wasn't strained."], "host_crystal": {"space_group": "P-3m1", "a_b_c_Å": {"HSE06": [3.919, 3.919, 6.139], "DD-r²SCAN": [3.923, 3.923, 6.111], "r²SCAN": [3.935, 3.935, 6.127]}, "volume_per_atom_Å3": {"HSE06": 16.33, "DD-r²SCAN": 16.29, "r²SCAN": 16.43}, "bulk_modulus_GPa": {"HSE06": 117, "DD-r²SCAN": 121, "r²SCAN": 116}, "elastic_constants_in_HSE06_GPa": {"C11": 215, "C12": 127, "C13": 83, "C14": 35, "C24": -35, "C33": 138, "C44": 63, "C56": 35, "C66": 44}, "band_gap_eV": {"HSE06": 5.28, "DD-r²SCAN": 6.05, "r²SCAN": 4.23}, "gap_under_pressure_meV_per_GPa": {"HSE06": 5.2, "DD-r²SCAN": 3.0, "r²SCAN": 1.8}, "dipole_to_add_per_unit_charge_for_the_conduction_band_in_HSE06_eV": [3.6, 3.6, -1.3, 0.0, 0.0, 0.0]}, "states": [{"charge": 2, "net_spin_μB": 0, "structure_in_HSE06": {"point_group_within_0.1_Å": "m", "in_words": "One Ge has 4 O at 1.74 to 1.80 Å, and lies 0.65 Å from a site of La, which in the perfect crystal has 7 neighbours at a mean 2.53 Å. One Hf has 6 O at 2.08 to 2.18 Å, and lies 0.32 Å from a site of La, which in the perfect crystal has 7 neighbours at a mean 2.53 Å. The host's other largest moves are O by 0.97 Å, O by 0.54 Å, O by 0.54 Å and O by 0.50 Å.", "nearest_atoms_Å": ["Ge 0.00 -1.13 -1.39", "Hf 0.00 1.13 1.38", "O 0.00 0.45 -2.14", "O -1.50 -2.08 -1.48", "O 1.50 -2.08 -1.48", "O 0.00 -0.81 0.37", "O 0.00 2.88 2.50", "O 1.59 1.97 0.29", "O -1.59 1.97 0.29", "O 1.56 0.15 2.52", "O -1.56 0.15 2.52", "O -2.44 0.04 -3.65"]}, "Bader_charges_and_volumes_in_HSE06": "Ge +2.46 e and 8.4 Å³; Hf +2.72 e and 10.3 Å³; the perfect host's La +2.13 e and 18.6 Å³; the perfect host's O -1.42 e and 14.8 Å³", "elastic_dipole_eV": {"HSE06": [-14.0, -17.1, 4.4, 3.2, 0.0, 0.0], "DD-r²SCAN": [-17.3, -20.7, 3.0, 3.3, 0.0, 0.0], "r²SCAN": [-17.1, -20.4, 4.1, 3.2, 0.0, 0.0]}, "relaxation_volume_Å3": {"HSE06": -4.5, "DD-r²SCAN": -6.6, "r²SCAN": -5.9}, "relaxation_volume_with_the_Fermi_level_at_the_conduction_band_Å3": {"HSE06": -2.9, "DD-r²SCAN": -5.7, "r²SCAN": -5.3}, "slopes_of_the_formation_energy": {"meV_per_%_of_biaxial_strain": {"(0 0 1)": {"HSE06": 364, "DD-r²SCAN": 418, "r²SCAN": 426}}, "meV_per_%_of_strain_under_uniaxial_stress": {"[1 0 0]": {"HSE06": 65, "DD-r²SCAN": 79, "r²SCAN": 80}, "[1 1 0], [0 1 0]": {"HSE06": 60, "DD-r²SCAN": 81, "r²SCAN": 82}}}}], "agreement_of_the_methods": "Each of the defect's volumes and slopes has 3 methods. Of the 5 that aren't close to zero, they agree on every sign, and their range is a median 27% of the largest size.", "series_in_HSE06": {"hydrostatic_pressure": {"volume_change_%": [-1.5, 0.0, 1.5], "pressure_GPa": [1.81, 0.0, -1.7], "band_gap_eV": [5.284, 5.28, 5.272], "charge_+2": {"change_in_formation_energy_meV": [-55, 0, 27], "the_same_at_the_conduction_band_meV": [-46, 0, 12], "mean_distance_from_Ge_to_its_4_nearest_O_Å": [1.77, 1.771, 1.773], "mean_distance_from_Hf_to_its_6_nearest_O_Å": [2.13, 2.133, 2.136]}}, "biaxial_strain_on_(0 0 1)": {"strain_%": [-2.0, -1.0, 0.0, 1.0, 2.0], "stress_GPa": [-5.24, -2.52, 0.0, 2.3, 4.39], "volume_change_per_unit_strain": 0.79, "band_gap_eV": [5.377, 5.353, 5.28, 5.163, 5.05], "rise_of_the_valence_top_beyond_its_mean_slope_meV": [62, 15, 0, 29, 56], "charge_+2": {"change_in_formation_energy_meV": [-723, -362, 0, 383, 683], "the_same_at_the_conduction_band_meV": [-528, -215, 0, 149, 224], "mean_distance_from_Ge_to_its_4_nearest_O_Å": [1.763, 1.768, 1.771, 1.775, 1.777], "mean_distance_from_Hf_to_its_6_nearest_O_Å": [2.127, 2.131, 2.133, 2.135, 2.136]}}, "uniaxial_stress_along_[1 0 0]_unless_another_is_named": {"strain_%": [-1.0, 0.0, 1.0], "stress_GPa": [-0.83, 0.0, 0.81], "volume_change_per_unit_strain": 0.13, "band_gap_eV": [5.257, 5.28, 5.249], "rise_of_the_valence_top_beyond_its_mean_slope_meV": [35, 0, 14], "charge_+2": {"direction": ["[1 0 0]", null, "[1 1 0]"], "change_in_formation_energy_meV": [3, 0, 78], "the_same_at_the_conduction_band_meV": [-42, 0, 17], "mean_distance_from_Ge_to_its_4_nearest_O_Å": [1.771, 1.771, 1.772], "mean_distance_from_Hf_to_its_6_nearest_O_Å": [2.132, 2.133, 2.133]}}}, "run_times": ["HSE06 relaxation and search for lower states of the perfect supercell, in the DFT code (120 atoms): 48 s on one H200.", "HSE06 relaxation and search for lower states, in the DFT code (120 atoms): 34 s on one H100.", "HSE06 relaxations and searches for lower states under strain of the perfect supercell, in the DFT code, 4 runs (120 atoms): 49 to 87 s each on one H200.", "HSE06 relaxations and searches for lower states under strain, in the DFT code (120 atoms): 206 s on one H100.", "DD-r²SCAN relaxation and search for lower states of the perfect supercell, in the DFT code (120 atoms): 39 s on one H200.", "DD-r²SCAN relaxation and search for lower states, in the DFT code (120 atoms): 48 s on one H100.", "r²SCAN relaxation and search for lower states of the perfect supercell, in the DFT code (120 atoms): 177 s on 8 vCPUs (AMD EPYC).", "r²SCAN relaxation and search for lower states, in the DFT code (120 atoms): 530 s on 8 vCPUs (AMD EPYC 9755)."]}